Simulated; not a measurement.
{"formula": "MgSb6S8I4", "space_group": "P-1", "property": "Bader charges", "method": {"name": "r²SCAN+rVV10, with Bader's analysis of the density", "program": "our DFT code", "known_error": "In our tests on over 100 crystals, our DFT code's and VASP's mean charges of an element differed by 0.01 e in the median, and by about 0.3 e at most, in perchlorates, where our DFT code's match a calculation with all the electrons."}, "notes": ["Sites are numbered by element in the order of the structure's list, and are given only where an element's atoms differ by 0.05 e or more.", "A Bader charge is not an oxidation state: in a salt it's usually smaller, and in an alloy it also counts how the atoms share the space.", "Our own script averages the atoms' charges, and gives any maximum of the density on a bond between two like atoms of a non-metal or metalloid to those atoms.", "The values leave out spin–orbit coupling.", "The remaining notes are on the crystal's structure and ground state.", "The gap in r²SCAN+rVV10 is typically 20 to 30% too narrow, by our tests.", "With spin–orbit coupling a gap in r²SCAN+rVV10 is usually too narrow, so it needn't be nearer the real one than the gap without."], "structure": {"cell": {"a": 7.366, "b": 8.777, "c": 8.829, "alpha": 89.66, "beta": 108.52, "gamma": 95.7}, "sites": [["Mg", "1a", 0, 0, 0], ["Sb", "2i", 0.2211, 0.2896, 0.7905], ["Sb", "2i", 0.2389, 0.9315, 0.4324], ["Sb", "2i", 0.2447, 0.6465, 0.1437], ["S", "2i", 0.0862, 0.0049, 0.7318], ["S", "2i", 0.0841, 0.3025, 0.025], ["S", "2i", 0.0918, 0.6429, 0.3868], ["S", "2i", 0.3358, 0.9334, 0.1808], ["I", "2i", 0.3487, 0.6619, 0.8384], ["I", "2i", 0.3535, 0.2882, 0.4649]], "relaxed_in": "r²SCAN+rVV10", "starting_structure": "a guess, made by putting other elements into another crystal's structure, and relaxing or resizing it with learned potentials"}, "values": {"mean_charges_e": {"Mg": 1.7, "Sb": 1.22, "S": -0.92, "I": -0.43}, "charges_of_unlike_sites_e": {"S1": -0.95, "S2": -0.95, "S3": -0.8, "S4": -0.97}, "mean_basin_volumes_Å3": {"Mg": 5.9, "Sb": 22.7, "S": 28.3, "I": 42.6}}, "ground_state": {"method": "r²SCAN+rVV10", "program": "our DFT code", "energy_above_hull_meV_per_atom": 0, "magnetic_order": "none"}, "run_times": {"this_property": ["Our DFT code, r²SCAN+rVV10 single point with Bader charges (19 atoms, 72 k-points): 29 s on 16 vCPUs (Intel Xeon)."]}}